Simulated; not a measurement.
{"property": "how strain changes a point defect's energies", "host": "polar orthorhombic HfO2", "formula": "HfO2", "defect": "C on a site of O paired with Ta on a site of Hf", "symbol": "C_O–Ta_Hf", "method": "Plane-wave PAW DFT, in a supercell of 144 sites with one k-point away from Γ, Gaussian smearing of 0.01 eV and no symmetry, at 0 K and without vibrations, dispersion or spin–orbit coupling. Each charge starts from its own lowest site, structure and spin, which a search of many sites, rebonded shapes and random moves had found in r²SCAN and HSE06, without strain and with an older build. HSE06 relaxed the atoms to 0.005 eV/Å without strain, and to 0.01 at each strain of the series. DD-r²SCAN and r²SCAN each moved the atoms again, without strain. Each method has its own lattice and elastic constants, and its cutoff's middle is 510 eV in HSE06, 570 eV in DD-r²SCAN and 570 eV in r²SCAN. DD-r²SCAN is a dielectric-dependent global hybrid on r²SCAN, whose 21.2% of exact exchange is the inverse of r²SCAN's optical permittivity. Each relaxed cell was searched for lower electronic states. A strained one starts from the unstrained structure and magnetic order, so another form may come lower under strain. Dipoles come from the stress less the perfect supercell's, averaged over the defect's own symmetry. Charged formation energies have Kumagai and Oba's correction, with r²SCAN's static permittivity and its slope in the strain. Their dipoles take the band edge's own slope, in place of the program's estimated offset.", "known_error": "Against measurements, and as a share of their mean size, HSE06 missed the volumes of 12 dopants in Si, Ge, GaAs and diamond by 20% on average, the pressure shifts of 16 levels in Si, Ge, GaAs and InP by 19%, and the traceless dipoles of 6 defects in Si and diamond by 26%, with every clear sign right. Most of those levels' shifts are largely the band's own. No other host was checked, and so no oxide or nitride.", "definitions": "Strain and stress are positive in tension. The conventional cell's a lies along x and its b in the plane of x and y, and tensors are listed as xx, yy, zz, yz, xz and xy. The elastic dipole is minus the formation energy's slope in the strain, with the atoms' chemical potentials fixed. The relaxation volume is that energy's slope in the pressure, where 1 Å³ is 6.24 meV/GPa. It's the crystal's change of volume at a fixed number of sites. An atom's listed neighbours are only its nearest, and may leave out bonds that are over about a tenth longer. A charged defect's values depend on where its electrons go, and have the Fermi level tied to the valence band's top unless they name the conduction band. Where a strain splits either edge, dipoles and slopes take its mean, while the series takes the highest valence state and the lowest conduction one. Under biaxial strain the crystal is a film on the named plane with a free face, and under uniaxial stress a bar along the named direction with free sides, both by linear elasticity. The values hold only for the printed form and its copies under the host's symmetry. Any form on an unlike site or along an unlike bond wasn't strained, though it can lie close in energy and have slopes of the other sign.", "notes": ["By the search it can also take the charge -7, -5, +5 and +7, at which it wasn't strained."], "host_crystal": {"space_group": "Pca2_1", "a_b_c_Å": {"HSE06": [5.245, 5.034, 5.061], "DD-r²SCAN": [5.226, 5.017, 5.043], "r²SCAN": [5.246, 5.03, 5.059]}, "volume_per_atom_Å3": {"HSE06": 11.14, "DD-r²SCAN": 11.02, "r²SCAN": 11.12}, "bulk_modulus_GPa": {"HSE06": 222, "DD-r²SCAN": 235, "r²SCAN": 223}, "elastic_constants_in_HSE06_GPa": {"C11": 384, "C12": 146, "C13": 108, "C22": 425, "C23": 134, "C33": 416, "C44": 100, "C55": 93, "C66": 137}, "band_gap_eV": {"HSE06": 6.09, "DD-r²SCAN": 6.9, "r²SCAN": 4.94}, "gap_under_pressure_meV_per_GPa": {"HSE06": 8.8, "DD-r²SCAN": 11.3, "r²SCAN": 11.1}, "dipole_to_add_per_unit_charge_for_the_conduction_band_in_HSE06_eV": [-0.1, 2.9, 3.4, 0.0, 0.0, 0.0]}, "states": [{"charge": 3, "net_spin_μB": 0, "structure_in_HSE06": {"point_group_within_0.1_Å": "1", "in_words": "One Ta has 5 O at 1.95 to 2.04 Å, 1 C at 2.02 Å and 1 O at 2.20 Å, and lies 0.41 Å from a site of Hf, which in the perfect crystal has 7 neighbours at a mean 2.15 Å. One C lies between the sites, with 2 O at 1.47 to 1.49 Å, 1 Ta at 2.02 Å and 1 Hf at 2.28 Å. A site of O, which in the perfect crystal has 3 neighbours at a mean 2.10 Å, is empty, with 2 Hf at 2.20 to 2.33 Å and 1 Ta at 2.40 Å from its middle. The host's other largest moves are O by 0.54 Å and O by 0.33 Å.", "nearest_atoms_Å": ["C 0.07 -0.70 0.32", "Ta -0.94 1.05 0.20", "O -0.33 -0.43 1.71", "O -1.24 -0.89 -0.34", "O 0.20 1.96 -1.09", "O -2.24 1.67 1.53", "O -2.44 1.63 -1.03", "O 0.35 2.03 1.43", "Hf 1.81 -2.18 0.28", "Hf 1.49 0.75 -2.47"]}, "Bader_charges_and_volumes_in_HSE06": "Ta +2.85 e and 9.3 Å³; C +0.03 e and 10.1 Å³; the perfect host's Hf +2.78 e and 9.7 Å³; the perfect host's O -1.39 e and 11.9 Å³", "elastic_dipole_eV": {"HSE06": [7.6, 5.3, 5.5, -4.5, -4.0, -0.9], "DD-r²SCAN": [6.8, 4.8, 5.1, -4.6, -4.0, -1.4], "r²SCAN": [7.0, 5.4, 5.4, -4.4, -3.8, -1.3]}, "relaxation_volume_Å3": {"HSE06": 4.5, "DD-r²SCAN": 3.8, "r²SCAN": 4.3}, "relaxation_volume_with_the_Fermi_level_at_the_conduction_band_Å3": {"HSE06": 8.7, "DD-r²SCAN": 9.3, "r²SCAN": 9.7}, "slopes_of_the_formation_energy": {"meV_per_%_of_biaxial_strain": {"(0 0 1)": {"HSE06": -97, "DD-r²SCAN": -85, "r²SCAN": -92}}, "meV_per_%_of_strain_under_uniaxial_stress": {"[1 0 0]": {"HSE06": -52, "DD-r²SCAN": -44, "r²SCAN": -45}}}}, {"charge": -1, "net_spin_μB": 0, "structure_in_HSE06": {"point_group_within_0.1_Å": "1", "in_words": "One Ta has 1 C at 1.92 Å and 6 O at 2.00 to 2.30 Å, and lies on a site of Hf, which in the perfect crystal has 7 neighbours at a mean 2.15 Å. One C has 1 Ta at 1.92 Å and 3 Hf at 2.15 to 2.21 Å, and lies on a site of O, which in the perfect crystal has 4 neighbours at a mean 2.18 Å.", "nearest_atoms_Å": ["C 0.65 0.40 0.58", "Ta -0.65 -0.41 -0.58", "O 0.14 -2.10 -1.31", "O -1.71 0.85 -1.87", "O -1.29 -1.55 1.08", "Hf -0.35 1.81 1.86", "O -2.01 0.81 0.60", "Hf 1.86 1.78 -0.63", "Hf 2.23 -0.47 1.86", "O 0.84 0.48 -2.01", "O -2.50 -1.51 -1.40"]}, "Bader_charges_and_volumes_in_HSE06": "Ta +2.80 e and 9.6 Å³; C -1.81 e and 13.4 Å³", "elastic_dipole_eV": {"HSE06": [2.4, 4.6, 5.8, -1.3, 0.1, 2.0], "DD-r²SCAN": [2.8, 5.2, 6.5, -1.4, 0.2, 2.1], "r²SCAN": [2.7, 5.0, 6.2, -1.3, 0.2, 2.0]}, "relaxation_volume_Å3": {"HSE06": 3.0, "DD-r²SCAN": 3.3, "r²SCAN": 3.3}, "relaxation_volume_with_the_Fermi_level_at_the_conduction_band_Å3": {"HSE06": 1.6, "DD-r²SCAN": 1.5, "r²SCAN": 1.5}, "slopes_of_the_formation_energy": {"meV_per_%_of_biaxial_strain": {"(0 0 1)": {"HSE06": -36, "DD-r²SCAN": -42, "r²SCAN": -40}}, "meV_per_%_of_strain_under_uniaxial_stress": {"[1 0 0]": {"HSE06": -1, "DD-r²SCAN": -1, "r²SCAN": -1}}}}, {"charge": -3, "net_spin_μB": 0, "structure_in_HSE06": {"point_group_within_0.1_Å": "1", "in_words": "One Ta has 1 C at 1.97 Å and 5 O at 2.09 to 2.30 Å, and lies 0.42 Å from a site of Hf, which in the perfect crystal has 7 neighbours at a mean 2.15 Å. One C has 1 Ta at 1.97 Å and 3 Hf at 2.14 to 2.18 Å, and lies on a site of O, which in the perfect crystal has 4 neighbours at a mean 2.18 Å. The host's other largest moves are O by 0.68 Å and O by 0.34 Å.", "nearest_atoms_Å": ["Ta -0.33 0.67 0.64", "C 0.33 -0.67 -0.64", "O -1.60 2.19 -0.06", "O 0.77 2.00 -0.63", "Hf -1.07 -1.69 -1.91", "Hf 1.49 0.53 -2.01", "Hf 1.87 -1.68 0.52", "O -0.30 1.52 2.63", "O 0.48 -0.88 1.94", "O -2.07 -0.36 1.73", "O -2.54 -0.61 -0.87"]}, "Bader_charges_and_volumes_in_HSE06": "Ta +2.05 e and 13.3 Å³; C -1.91 e and 14.2 Å³", "elastic_dipole_eV": {"HSE06": [8.7, 15.0, 20.2, 5.8, 0.9, 2.1], "DD-r²SCAN": [9.5, 16.2, 21.4, 6.2, 0.6, 2.2], "r²SCAN": [9.1, 15.2, 20.7, 5.8, 0.9, 2.1]}, "relaxation_volume_Å3": {"HSE06": 10.4, "DD-r²SCAN": 10.7, "r²SCAN": 10.7}, "relaxation_volume_with_the_Fermi_level_at_the_conduction_band_Å3": {"HSE06": 6.2, "DD-r²SCAN": 5.2, "r²SCAN": 5.4}, "slopes_of_the_formation_energy": {"meV_per_%_of_biaxial_strain": {"(0 0 1)": {"HSE06": -118, "DD-r²SCAN": -128, "r²SCAN": -119}}, "meV_per_%_of_strain_under_uniaxial_stress": {"[1 0 0]": {"HSE06": -9, "DD-r²SCAN": -8, "r²SCAN": -9}}}}], "levels": [{"transition": "(+3/-1)", "notes": ["These charges' lowest forms are different centres, on unlike sites, along unlike axes or with their parts exchanged. So this level and its shifts hold only if the defect can move from one to the other."], "above_the_valence_band_eV": {"HSE06": 2.85, "DD-r²SCAN": 3.21, "r²SCAN": 1.99}, "growth_of_its_distance_from_the_valence_band_meV_per_GPa": {"HSE06": -2, "DD-r²SCAN": -1, "r²SCAN": -2}, "growth_of_its_distance_from_the_conduction_band_meV_per_GPa": {"HSE06": 11, "DD-r²SCAN": 12, "r²SCAN": 13}}, {"transition": "(-1/-3)", "notes": ["These charges' lowest forms are different centres, on unlike sites, along unlike axes or with their parts exchanged. So this level and its shifts hold only if the defect can move from one to the other."], "above_the_valence_band_eV": {"HSE06": 5.36, "DD-r²SCAN": 5.85, "r²SCAN": 4.56}, "growth_of_its_distance_from_the_valence_band_meV_per_GPa": {"HSE06": 23, "DD-r²SCAN": 23, "r²SCAN": 23}, "growth_of_its_distance_from_the_conduction_band_meV_per_GPa": {"HSE06": -14, "DD-r²SCAN": -12, "r²SCAN": -12}}], "agreement_of_the_methods": "Each of the defect's volumes and slopes has 3 methods. Of the 14 that aren't close to zero, they agree on every sign, and their range is a median 12% of the largest size. They agree on the order of the charges' volumes.", "series_in_HSE06": {"hydrostatic_pressure": {"volume_change_%": [-1.5, 0.0, 1.5], "pressure_GPa": [3.48, 0.0, -3.15], "band_gap_eV": [6.121, 6.085, 6.062], "charge_+3": {"change_in_formation_energy_meV": [85, 0, -105], "the_same_at_the_conduction_band_meV": [192, 0, -175], "mean_distance_from_Ta_to_its_5_nearest_O_Å": [1.995, 2.001, 2.006], "mean_distance_from_C_to_its_2_nearest_O_Å": [1.477, 1.478, 1.478]}, "charge_-1": {"change_in_formation_energy_meV": [65, 0, -62], "mean_distance_from_Ta_to_its_1_nearest_C_Å": [1.921, 1.924, 1.926], "mean_distance_from_C_to_its_1_nearest_Ta_Å": [1.921, 1.924, 1.926]}, "charge_-3": {"change_in_formation_energy_meV": [216, 0, -208], "mean_distance_from_Ta_to_its_1_nearest_C_Å": [1.964, 1.967, 1.969], "mean_distance_from_C_to_its_1_nearest_Ta_Å": [1.964, 1.967, 1.969]}, "(+3/-1)_between_different_centres_above_the_valence_band_eV": [2.84, 2.845, 2.856], "(-1/-3)_between_different_centres_above_the_valence_band_eV": [5.435, 5.36, 5.287]}, "biaxial_strain_on_(0 0 1)": {"strain_%": [-2.0, -1.0, 0.0, 1.0, 2.0], "stress_GPa": [-10.51, -5.04, 0.0, 4.52, 8.34], "volume_change_per_unit_strain": 1.42, "band_gap_eV": [6.093, 6.098, 6.085, 6.081, 6.102], "rise_of_the_valence_top_beyond_its_mean_slope_meV": [17, -2, 0, -3, -18], "charge_+3": {"change_in_formation_energy_meV": [216, 84, 0, -110, -258], "the_same_at_the_conduction_band_meV": [239, 122, 0, -123, -209], "mean_distance_from_Ta_to_its_5_nearest_O_Å": [1.989, 1.995, 2.001, 2.006, 2.011], "mean_distance_from_C_to_its_2_nearest_O_Å": [1.476, 1.477, 1.478, 1.478, 1.478]}, "charge_-1": {"change_in_formation_energy_meV": [35, 32, 0, -41, -99], "mean_distance_from_Ta_to_its_1_nearest_C_Å": [1.924, 1.925, 1.924, 1.923, 1.922], "mean_distance_from_C_to_its_1_nearest_Ta_Å": [1.924, 1.925, 1.924, 1.923, 1.922]}, "charge_-3": {"change_in_formation_energy_meV": [97, 99, 0, -124, -264], "mean_distance_from_Ta_to_its_1_nearest_C_Å": [1.967, 1.967, 1.967, 1.967, 1.967], "mean_distance_from_C_to_its_1_nearest_Ta_Å": [1.967, 1.967, 1.967, 1.967, 1.967]}, "(+3/-1)_between_different_centres_above_the_valence_band_eV": [2.8, 2.832, 2.845, 2.862, 2.885], "(-1/-3)_between_different_centres_above_the_valence_band_eV": [5.391, 5.393, 5.36, 5.319, 5.277]}, "uniaxial_stress_along_[1 0 0]": {"strain_%": [-1.0, 0.0, 1.0], "stress_GPa": [-3.36, 0.0, 3.11], "volume_change_per_unit_strain": 0.54, "band_gap_eV": [6.071, 6.085, 6.102], "charge_+3": {"change_in_formation_energy_meV": [50, 0, -55], "the_same_at_the_conduction_band_meV": [7, 0, -5], "mean_distance_from_Ta_to_its_5_nearest_O_Å": [1.999, 2.001, 2.003], "mean_distance_from_C_to_its_2_nearest_O_Å": [1.477, 1.478, 1.478]}, "charge_-1": {"change_in_formation_energy_meV": [-1, 0, -2], "mean_distance_from_Ta_to_its_1_nearest_C_Å": [1.926, 1.924, 1.922], "mean_distance_from_C_to_its_1_nearest_Ta_Å": [1.926, 1.924, 1.922]}, "charge_-3": {"change_in_formation_energy_meV": [1, 0, -12], "mean_distance_from_Ta_to_its_1_nearest_C_Å": [1.968, 1.967, 1.965], "mean_distance_from_C_to_its_1_nearest_Ta_Å": [1.968, 1.967, 1.965]}, "(+3/-1)_between_different_centres_above_the_valence_band_eV": [2.832, 2.845, 2.858], "(-1/-3)_between_different_centres_above_the_valence_band_eV": [5.361, 5.36, 5.355]}}, "run_times": ["HSE06 relaxation and search for lower states of the perfect supercell, in the DFT code (144 atoms): 43 s on one H200.", "HSE06 relaxation and search for lower states, in the DFT code, 3 runs (144 atoms): 43 to 62 s each on one H100.", "HSE06 relaxations and searches for lower states under strain of the perfect supercell, in the DFT code, 3 runs (144 atoms): 71 to 142 s each on one H200.", "HSE06 relaxations and searches for lower states under strain, in the DFT code, 3 runs (144 atoms): 294 to 450 s each on one H100.", "DD-r²SCAN relaxation and search for lower states of the perfect supercell, in the DFT code (144 atoms): 57 s on one H100.", "DD-r²SCAN relaxation and search for lower states, in the DFT code, 3 runs (144 atoms): 58 to 80 s each on one H100.", "r²SCAN relaxation and search for lower states of the perfect supercell, in the DFT code (144 atoms): 171 s on 16 vCPUs (AMD EPYC).", "r²SCAN relaxation and search for lower states, in the DFT code, 3 runs (144 atoms): 247 to 691 s each on 16 vCPUs (AMD EPYC 9755, Intel Xeon)."]}